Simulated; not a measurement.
{"material": "amorphous Al₅₆Si₄₄ oxide", "family": "silicate, aluminate and oxynitride glasses", "design": {"Al": 56, "Mg": 0, "Sr": 0, "La": 0, "Y": 0, "Sc": 0, "Ta": 0, "Ti": 0, "nitrogen": 0}, "nominal_atomic_percent": {"Al": 20.59, "Si": 16.18, "O": 63.23}, "method": "One small cell of this glass, which a learned potential quenched from the melt. r²SCAN in the DFT code relaxed the atoms without spin, in a cell whose volume the potential had set, and HSE06 was run on the result. A gap lies between a cell's highest filled and lowest empty levels at Γ, so tail and defect states count. The formation energy is from the elements' crystals and O₂ and N₂ molecules, with no correction. The quench is many orders of magnitude faster than any real melt's, and the glass has no hydrogen or pores, so a deposited film may be denser or lighter. This composition may crystallise or unmix when it is really melted.", "check_against_measurements": "None of these values has been checked against measurements.", "atoms_in_the_cell": {"Al": 16, "O": 50, "Si": 13}, "shows_crystalline_order": false, "formation_energy_ev_per_atom": -3.003, "r2scan_gap_ev": 4.829, "hse06_gap_ev": 5.939, "relaxation": {"converged": true, "steps": 5, "energy_change_ev": -0.071, "largest_force_left_ev_per_angstrom": 0.016}, "structure_from_the_learned_potential": {"cubic_cell_side_angstrom": 10.152, "positions_angstrom": {"Al": [[6.357, 0.446, 0.831], [9.417, 0.623, 9.445], [1.44, 6.365, 9.799], [5.095, 1.217, 3.845], [4.936, 2.861, 1.045], [2.33, 3.563, 9.916], [7.086, 8.822, 5.404], [3.886, 1.361, 8.597], [8.04, 0.58, 3.708], [0.06, 4.475, 8.025], [7.483, 3.197, 4.295], [1.633, 7.041, 6.804], [5.019, 3.432, 6.152], [8.33, 5.827, 10.144], [2.302, 3.552, 6.865], [6.62, 6.159, 4.456]], "O": [[8.801, 9.333, 4.68], [3.545, 2.305, 10.074], [6.411, 0.086, 4.385], [9.376, 1.027, 7.726], [8.953, 3.621, 7.259], [8.387, 1.959, 5.259], [5.376, 0.518, 9.127], [5.77, 2.699, 4.698], [9.316, 1.918, 0.468], [3.159, 9.012, 0.262], [6.79, 9.409, 7.042], [10.041, 5.631, 9.389], [4.94, 5.923, 4.157], [1.736, 2.724, 3.463], [3.508, 1.056, 4.5], [5.165, 1.231, 2.064], [2.752, 0.111, 8.205], [6.699, 2.252, 0.611], [6.777, 7.028, 6.07], [5.036, 6.325, 8.247], [5.221, 4.319, 10.138], [6.163, 4.619, 6.657], [3.99, 3.664, 2.353], [5.657, 8.808, 1.378], [0.774, 7.889, 3.622], [8.256, 4.353, 0.934], [7.723, 9.812, 2.09], [0.979, 0.25, 4.396], [1.841, 7.656, 8.566], [0.615, 9.711, 9.728], [1.609, 4.057, 1.254], [2.357, 5.55, 3.444], [3.949, 2.662, 7.364], [6.976, 1.829, 7.505], [1.552, 2.315, 5.943], [0.563, 8.253, 6.175], [4.46, 6.733, 0.653], [2.871, 5.273, 9.436], [3.317, 7.955, 2.652], [7.68, 10.148, 9.551], [7.592, 6.03, 8.552], [1.357, 6.878, 1.27], [1.395, 3.33, 8.472], [6.965, 7.705, 3.589], [2.951, 6.95, 5.665], [3.486, 4.335, 5.633], [7.871, 7.19, 1.067], [7.668, 4.861, 4.157], [1.241, 5.291, 6.957], [8.043, 2.269, 2.818]], "Si": [[3.51, 5.753, 4.788], [7.167, 8.235, 2.044], [1.974, 1.549, 4.61], [8.52, 2.118, 6.926], [8.166, 2.782, 1.165], [4.112, 8.175, 1.234], [4.506, 5.636, 9.635], [2.044, 9.24, 9.2], [6.755, 0.347, 8.203], [0.29, 8.975, 4.779], [2.433, 3.881, 2.609], [6.457, 6.014, 7.43], [1.881, 7.149, 2.735]]}}, "structure_relaxed_by_dft": {"cubic_cell_side_angstrom": 10.152, "positions_angstrom": {"Al": [[6.367, 0.447, 0.833], [9.419, 0.608, 9.429], [1.452, 6.355, 9.8], [5.091, 1.215, 3.852], [4.933, 2.862, 1.042], [2.297, 3.543, 9.925], [7.076, 8.819, 5.412], [3.869, 1.358, 8.595], [8.035, 0.593, 3.725], [0.055, 4.484, 8.021], [7.505, 3.214, 4.302], [1.639, 7.052, 6.792], [5.026, 3.416, 6.143], [8.319, 5.827, 0.001], [2.303, 3.547, 6.868], [6.628, 6.141, 4.458]], "O": [[8.816, 9.341, 4.673], [3.534, 2.305, 10.073], [6.416, 0.088, 4.4], [9.397, 1.019, 7.718], [8.946, 3.627, 7.262], [8.397, 1.961, 5.262], [5.363, 0.518, 9.107], [5.787, 2.701, 4.685], [9.317, 1.918, 0.443], [3.16, 9.041, 0.265], [6.79, 9.41, 7.043], [10.038, 5.636, 9.397], [4.947, 5.906, 4.159], [1.72, 2.748, 3.485], [3.511, 1.092, 4.53], [5.17, 1.222, 2.064], [2.717, 0.124, 8.197], [6.701, 2.251, 0.6], [6.778, 7.021, 6.07], [5.02, 6.296, 8.234], [5.235, 4.326, 10.149], [6.162, 4.621, 6.63], [3.979, 3.645, 2.349], [5.655, 8.816, 1.377], [0.808, 7.893, 3.632], [8.246, 4.355, 0.948], [7.728, 9.806, 2.098], [0.989, 0.266, 4.39], [1.858, 7.655, 8.57], [0.603, 9.684, 9.748], [1.577, 4.045, 1.26], [2.385, 5.552, 3.43], [3.948, 2.662, 7.363], [6.984, 1.827, 7.507], [1.536, 2.303, 5.97], [0.572, 8.282, 6.182], [4.448, 6.737, 0.632], [2.865, 5.244, 9.448], [3.334, 7.967, 2.65], [7.668, 0.008, 9.543], [7.573, 6.01, 8.559], [1.39, 6.885, 1.269], [1.378, 3.32, 8.469], [6.959, 7.707, 3.599], [2.953, 6.95, 5.646], [3.48, 4.326, 5.624], [7.846, 7.193, 1.07], [7.698, 4.872, 4.138], [1.235, 5.311, 6.965], [8.043, 2.263, 2.818]], "Si": [[3.52, 5.742, 4.788], [7.159, 8.237, 2.057], [1.974, 1.571, 4.626], [8.527, 2.112, 6.929], [8.165, 2.778, 1.152], [4.112, 8.177, 1.223], [4.498, 5.617, 9.626], [2.04, 9.244, 9.207], [6.742, 0.35, 8.197], [0.31, 8.991, 4.777], [2.428, 3.883, 2.602], [6.443, 6.0, 7.427], [1.913, 7.149, 2.736]]}}, "run_times": ["a learned potential's quench at 7 K/ps in LAMMPS, 4 melts to a run, 4 runs (397 to 400 atoms): 3,171 to 3,576 s each on 4 vCPUs (AMD EPYC).", "a learned potential's quench of 6 small cells in LAMMPS (79 atoms): 271 s on 4 vCPUs (Intel Xeon).", "r²SCAN relaxation, 6 runs (76 to 79 atoms): 15 to 21 s each on 16 vCPUs (AMD EPYC).", "r²SCAN single point, 6 runs (76 to 79 atoms): 4 to 7 s each on 16 vCPUs (AMD EPYC, Intel Xeon).", "HSE06 single point, 6 runs (76 to 79 atoms): 11 to 58 s each on 16 vCPUs (AMD EPYC, Intel Xeon)."]}